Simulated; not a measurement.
{"formula": "V5FeSi2", "space_group": "P-4m2", "property": "Bader charges", "method": {"name": "r²SCAN, with Bader's analysis of the density", "program": "our DFT code", "known_error": "In our tests on over 100 crystals, our DFT code's and VASP's mean charges of an element differed by 0.01 e in the median, and by about 0.3 e at most, in perchlorates, where our DFT code's match a calculation with all the electrons."}, "notes": ["Sites are numbered by element in the order of the structure's list, and are given only where an element's atoms differ by 0.05 e or more.", "A Bader charge is not an oxidation state: in a salt it's usually smaller, and in an alloy it also counts how the atoms share the space.", "Our own script averages the atoms' charges, and gives any maximum of the density on a bond between two like atoms of a non-metal or metalloid to those atoms.", "Electrons between the atoms, as in an electride, count as an atom's unless the density has a maximum there.", "The remaining notes are on the crystal's structure and ground state.", "r²SCAN can give a metal moments that are too large, or that the real one lacks, and can choose the wrong order."], "values": {"mean_charges_e": {"V": 0.61, "Fe": -0.56, "Si": -1.25}, "charges_of_unlike_sites_e": {"V1": 0.74, "V2": 0.58}, "mean_basin_volumes_Å3": {"V": 10.5, "Fe": 13.2, "Si": 16.3}}, "structure": {"cell": {"a": 4.609, "c": 4.635}, "sites": [["V", "1a", 0, 0, 0], ["V", "4k", 0.2503, 0.5, 0.2488], ["Fe", "1d", 0, 0, 0.5], ["Si", "2g", 0, 0.5, 0.7523]], "relaxed_in": "r²SCAN", "starting_structure": "a guess, made by putting other elements into another crystal's structure, and relaxing or resizing it with learned potentials"}, "ground_state": {"method": "r²SCAN", "program": "our DFT code", "energy_above_hull_meV_per_atom": 0, "magnetic_order": "antiferromagnetic"}, "run_times": {"this_property": ["Our DFT code, r²SCAN single point with Bader charges (16 atoms, 486 k-points, spin-polarised): 67 s on 16 vCPUs (AMD EPYC)."]}}